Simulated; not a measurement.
{"reaction": "WHBr4 + AlH3 → WH2Br3 + AlH2Br", "what": "Exchange of ligands in the gas: Br on W changes places with H on the Al of AlH3.", "about": "One reaction of two uncharged molecules in the gas. The first is a precursor for atomic layer or chemical vapour deposition, a fragment of one or the product of its earlier exchanges, and the other a co-reactant, etchant, by-product or radical that it may meet. Such reactions run where doses overlap, and are only analogues of those on a surface. The reaction was listed by rule, so the same pair may react faster in another way, and its molecules may never have been made. Each is taken as a monomer, though some, such as BH3 and many of Al's, dimerise. Formulas show which atoms are joined, and no multiple bonds.", "method": {"program": "PySCF 2.15.1, in Gaussian basis sets with density fitting. Elements beyond Kr have scalar-relativistic core potentials, and lighter ones no relativity.", "search": "The learned potential OrbMol-v2 searched each molecule's shapes, conformers and spins. It sought the path from random guesses with the bonds half made, and by drawing the free molecules together, and followed each saddle down on both sides. Isomers of one complex are taken to interconvert freely.", "structures": "The lowest few forms of each molecule and the lowest path's saddles were relaxed in ωB97X-D3(BJ), in def2-TZVP with def2-SVP on C and H. So were that path's intermediates, and the reactants' complex and the deepest one where the potential binds them by over 34 kJ/mol, in one whole spin. That functional also gave the harmonic vibrations (by finite differences), the dipoles, the Mayer bond orders and the Hirshfeld charges, whose free atoms are spherical, spin-restricted Hartree–Fock ones. A structure that is marked as repeated is ωB97X-V's instead, as are its vibrations.", "energies": "Single points on those structures in def2-TZVPD, with no counterpoise correction. ωB97M-V is the main method, and each molecule has the spin that is lowest in it. Open shells are unrestricted, and so is a singlet saddle, pair's complex or molecule with a partly filled d shell, where ωB97X-D3(BJ) finds that lower. Those states were tested for stability only in that functional, from which the others start. The d⁰ molecules of Cr, Ru and Os were tested too, unless a doubt says otherwise, but are taken as open shells only where all four functionals prefer that by 8 kJ/mol or more, since exact exchange favours it. Other singlet molecules are restricted and untested. r²SCAN has no exact exchange, and usually puts barriers too low. Spin–orbit coupling is left out, but for the levels of free O, OH and halogen atoms, which are from separate first-order PBE0 runs in our DFT code.", "CCSD(T)": "On restricted Hartree–Fock orbitals with a frozen core, in def2-TZVPP, plus MP2's change on going to def2-QZVPP. It isn't extrapolated to a complete basis. Transition metals' outer s and p shells, and the d shells of Ga to Br and In to I, are correlated in these valence bases with no counterpoise correction, which overbinds their saddles and complexes (by up to 26 kJ/mol, or 39%, in a few tests in MP2).", "thermal_terms": "Ideal gases at 1 bar, of rigid rotors with unscaled harmonic vibrations, each in one conformer. The entropy of modes under about 100 cm⁻¹ is damped by Grimme's formula. All the methods share these terms.", "rates": "Transition-state theory from the free reactants over each saddle, with Eckart's tunnelling. That is in series with their meeting, as hard spheres 5 Å across, and with the products' parting, by detailed balance with such a meeting (or for a single product, with its falling apart at kT/h). They're forward rates, in the limit of high pressure, with any complex in a steady state. An error of 10 kJ/mol changes one eightfold at 300 °C. The shared entropies' error can be tenfold too, and isn't in the spread."}, "known_errors": ["Against measurements on small molecules, ωB97M-V missed three of our five marks. Its reaction enthalpies are off by 7 kJ/mol on average (8%) in 27 cases with no transition metal, which passed, and by 20 (24%) in 14 with one, which missed. Its 16 rates of abstraction are off threefold on average, which passed. Its 12 other rates are off twentyfold, and their changes between like cases by 106%, which missed. The worst are its only two of transition metals: Ti(NMe2)4 with NH3 is ten million times too slow, for no known reason, and Fe(CO)4 with H2, which changes spin, 20,000 times too fast. Its 20 activation energies are off by 7 kJ/mol (42%), which missed. In that order CCSD(T), which lacks that Ti case, is off by 6%, 16%, elevenfold, eightfold and 21%. Four more cases have no calculated rate. Nearly all the rates are of silanes and germanes, and none is of Mo, W, Ru, Rh or Ir, nor of an exchange between centres, a silylation, an addition to an oxo or a transfer of O.", "In 47 random cases with a rate, most of them small, a separate search from other random starts gave one over ten times higher in 1 (2%), by 300,000 times, and over ten times lower in 2.", "DFT refines only the potential's lowest saddle for a stage, unless that fails. "], "molecules": {"WHBr4": {"spin": "doublet", "reacting_bonds": ["W–Br 2.42 Å, order 1.16"], "charges_e": ["W +0.38"], "dipole_D": 0.37, "symmetry_number": 2}, "AlH3": {"spin": "singlet", "reacting_bonds": ["Al–H 1.59 Å, order 0.95"], "charges_e": ["Al +0.49"], "dipole_D": 0.0, "symmetry_number": 6}, "WH2Br3": {"spin": "doublet", "reacting_bonds": ["W–H 1.66 Å, order 0.92"], "charges_e": ["W +0.35"], "dipole_D": 0.55, "symmetry_number": 1}, "AlH2Br": {"spin": "singlet", "reacting_bonds": ["Al–Br 2.25 Å, order 1.18"], "charges_e": ["Al +0.49"], "dipole_D": 1.27, "symmetry_number": 2}}, "reaction_enthalpy_at_298_K_kJ_mol": {"ωB97M-V": -86.5, "PW6B95-D3(BJ)": -71.5, "PBE0-D3(BJ)": -76.8, "r²SCAN-D4": -73.8, "CCSD(T)": -82.9, "range": "15.0 kJ/mol, 19% of their mean size", "signs": "agree"}, "of_which_zero_point_kJ_mol": 3.6, "reaction_entropy_at_298_K_J_mol_K": 31.6, "ωB97M-V_reaction_free_energy_at_1_bar_kJ_mol": {"100 °C": -98.7, "200 °C": -102.5, "300 °C": -106.4, "400 °C": -110.4}, "paths": [{"whole_spin": "doublet", "tries": 64, "path": "The lowest found. A lower one may exist.", "stages": [{"repeated": "So it was repeated in ωB97X-V, which gave any structure and vibrations here.", "no_barrier": "On the potential the free reactants can fall together into the products' complex with no barrier. ωB97X-V single points at 24 places on that approach, from -9 to -173 kJ/mol over those molecules in their lowest spins (with the zero of the first run), show none over 4 kJ/mol, though one between two of them wouldn't show, and that functional and basis tend to bind more than ωB97M-V does."}], "lowest_complexes_found": [{"what": "the reactants' complex", "enthalpy_over_the_free_reactants_at_298_K_kJ_mol": {"ωB97M-V": -107.8, "PW6B95-D3(BJ)": -118.2, "PBE0-D3(BJ)": -117.4, "r²SCAN-D4": -116.2, "range": "10.4 kJ/mol, 9% of their mean size", "signs": "agree"}, "entropy_at_298_K_J_mol_K": -153.7, "parting": ["W–Br 2.44 Å, order 1.17", "Al–H 1.74 Å, order 0.36"], "forming": ["W–H 1.80 Å, order 0.53", "Al–Br 3.49 Å, order 0.00"], "other_bonds_between_the_two": ["W–Al 2.79 Å, order 0.40", "H–Al 1.72 Å, order 0.39"], "charge_on_the_first_reactants_atoms_e": -0.05, "spin_on_them": 1.0}]}], "rates": {"no_saddle": "The methods enter only by the reaction's free energy, so their agreement says nothing of the rate's error.", "°C": [100, 200, 300, 400], "log10_rate_constant_cm3_per_molecule_and_s": {"hard spheres": [-9.4, -9.3, -9.3, -9.3]}, "ωB97M-V_log10_chance_per_collision": [0.0, 0.0, 0.0, 0.0], "ωB97M-V_limited_at_300_°C_by": "the reactants' meeting, so this is only a ceiling, and the need to line up can make the real rate far lower"}, "doubts": ["An open 5d shell has strong spin–orbit coupling, which is left out, and can move these energies by tens of kJ/mol.", "Some of these results are doubtful; see the notes after them."], "notes_on_the_results": {"doubts": ["At 100 °C and 1 bar a complex's free energy in ωB97M-V is 73 kJ/mol under both the free reactants' and the products'. So once collisions have cooled it the pair can be held there, and the products may come far more slowly than this rate, which counts only free reactants."]}, "run_times": ["search over shapes, conformers and spins, with the learned potential OrbMol-v2, 4 runs (4 to 6 atoms): 13 to 17 s each on 4 vCPUs (AMD EPYC, Intel Xeon).", "ωB97X-D3(BJ) relaxations and vibrations, and single points in four functionals, in PySCF, 3 runs (6 atoms): 1,287 to 2,818 s each on 16 vCPUs (AMD EPYC, Intel Xeon).", "ωB97X-D3(BJ) relaxations and vibrations, and single points in four functionals, in PySCF, 2 runs (4 atoms): 15 to 61 s each on 4 vCPUs (AMD EPYC).", "search for a reaction's path, with the learned potential OrbMol-v2 (10 atoms): 251 s on 16 vCPUs (AMD EPYC).", "ωB97X-D3(BJ) single points along a path, and a saddle search from its top, in PySCF (10 atoms): 8,353 s on 8 vCPUs (AMD EPYC).", "ωB97X-V single points along a path, in PySCF (10 atoms): 2,937 s on 32 vCPUs (AMD EPYC).", "ωB97X-D3(BJ) relaxation of a complex, its vibrations, and single points in four functionals, in PySCF, 2 runs (10 atoms): 4,070 to 4,117 s each on 8 vCPUs (AMD EPYC).", "ωB97X-V relaxation of a complex, its vibrations, and single points in four functionals, in PySCF (10 atoms): 2,151 s on 32 vCPUs (AMD EPYC).", "CCSD(T) in a triple-zeta basis, and MP2 in that and a quadruple-zeta one, in PySCF (6 atoms): 5,415 s on 32 vCPUs (AMD EPYC).", "CCSD(T) in a triple-zeta basis, and MP2 in that and a quadruple-zeta one, in PySCF, 2 runs (4 atoms): 7 to 25 s each on 4 vCPUs (AMD EPYC).", "search for forms with the ligands in other places, with the learned potential OrbMol-v2 (6 atoms): 22 s on 4 vCPUs (AMD EPYC).", "CCSD(T) in a triple-zeta basis, and MP2 in that and a quadruple-zeta one, in PySCF (6 atoms): 3,387 s on 16 vCPUs (AMD EPYC)."]}